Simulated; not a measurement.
{"title": "Diffusion of Pd through Nb₂N, as an interstitial", "series": ["Guests in Nb₂N, between the sites", "Pd in conducting nitrides, between the sites"], "method": "Plane-wave PAW DFT in our DFT code, in a neutral periodic cell of the ideal crystal, of fixed size, at 0 K, with no zero-point energy or spin–orbit coupling. The learned potential PET-OMat-S 1.0 proposed starting structures, and gives none of the values. r²SCAN relaxed them with quicker settings: a 2×2×2 k-mesh, a smearing of 0.2 eV, coarser grids, larger cores for a host's late metals, and plane waves that fade out around 390 eV. r²SCAN's energies are single points at those structures, on a 6×6×6 mesh (interpolated from a coarser one) with that cutoff at 510 eV and a search for lower electronic and magnetic states, and are extrapolated from a smearing of 0.1 eV to none. PBEsol, RPBE and optB86b-vdW gave single points on the coarse mesh, with spin only where r²SCAN has moments and with those structures stretched to each one's own lattice, and take r²SCAN's correction for the mesh.", "search": "The potential found 14 forms and tried 75 paths between them. r²SCAN then made 20 relaxations, screened the saddles that could matter by single points, and made 14 climbing-image elastic bands, from bent starts. No saddle's vibrations were calculated. The search lets the guest push out a host atom that stays near, but adds no other defect to the ideal crystal. This is diffusion through the perfect lattice, while in a real film grain boundaries are often much faster.", "definitions": "The migration barrier is the highest saddle of the lowest path found on which the guest can travel without end, over the defect's lowest form. The highest saddle over the guest's own element is the solution energy plus the barrier. The guest comes from face-centred cubic Pd. A relaxation volume is by how much the defect would swell the crystal at a fixed shape (which the bulk modulus also assumes), and directions are on the conventional cell's three axes.", "known_errors": "Interstitials' barriers in compounds haven't been checked against measurements. In tests, a final mesh 1.6 times as dense moved 9 barriers by 0.01 eV on average (0.4% of their size, and 0.03 eV at most), and 21 vacancies' formation energies by 0.03 eV on average (1.4% of their size, and 0.13 eV at most). Cells of twice the size moved 14 barriers by 0.09 eV on average (3.0% of their size, and 0.39 eV at most), and 12 vacancies' formation energies by 0.07 eV on average (2.3% of their size, and 0.29 eV at most). VASP in our DFT code's place moved 7 barriers by 0.01 eV on average (0.3% of their size, and 0.02 eV at most), and 4 vacancies' formation energies by 0.01 eV on average (0.3% of their size, and 0.02 eV at most). The search can miss a lower path or form. Of 53 routes that a test searched again, twice as hard and with other potentials, 4 ended with a saddle or a resting form over 0.1 eV lower, and 2 with one that much higher, by up to 23% of the barrier. ", "doubts": ["Some of these results are doubtful; see the notes after them."], "host": {"name": "Nb₂N", "structure": "ε-Fe₂N type, a hexagonal metal with half its octahedral holes filled", "space_group": "P-31m (162)", "r²SCAN lattice constants, Å": [5.304, 5.304, 4.977], "r²SCAN bulk modulus, GPa": 270, "supercell": "108 sites, at least 11.72 Å from their images", "formation energy, eV per atom": {"r²SCAN": -1.05, "PBEsol": -1.07, "RPBE": -0.81, "optB86b-vdW": -1.05}, "r²SCAN mean Bader charges, e": {"Nb": 0.89, "N": -1.78}, "r²SCAN chemical potentials, in eV from the pure elements'": {"Nb-rich": {"Nb": 0.0, "N": -3.15}, "N-rich": {"Nb": -1.58, "N": 0.0}}}, "values": {"migration barrier, eV": {"r²SCAN": 1.01, "PBEsol": 0.9, "RPBE": 0.87, "optB86b-vdW": 0.92}, "solution energy, eV": {"r²SCAN": 5.32, "PBEsol": 5.46, "RPBE": 5.36, "optB86b-vdW": 5.23}, "highest saddle over the guest's own element, eV": {"r²SCAN": 6.33, "PBEsol": 6.36, "RPBE": 6.23, "optB86b-vdW": 6.15}, "directions": "That barrier is for travel within the (0 0 1) plane or any equivalent.", "migration barrier in all three dimensions, eV": {"r²SCAN": 2.4, "PBEsol": 2.48, "RPBE": 2.11, "optB86b-vdW": 2.44}, "agreement": "r²SCAN, PBEsol, RPBE and optB86b-vdW put the migration barrier from 0.87 to 1.01 eV, a spread of 14% of r²SCAN's value."}, "rates": {"about": "Each is log₁₀ of a rate in s⁻¹, as ν exp(−E/kT) with that functional's energy. ν is 3.8 THz, the frequency in a sine-shaped well of the limiting hop's r²SCAN height, length and mass. That leaves out the entropy and the number of equivalent hops, which can add two or more decades, and an error of 0.1 eV is 0.75 decades at 400 °C.", "one interstitial's passages over the highest saddle": {"100 °C": {"r²SCAN": -1.0, "PBEsol": 0.5, "RPBE": 0.8, "optB86b-vdW": 0.1}, "400 °C": {"r²SCAN": 5.0, "PBEsol": 5.9, "RPBE": 6.1, "optB86b-vdW": 5.7}, "800 °C": {"r²SCAN": 7.8, "PBEsol": 8.4, "RPBE": 8.5, "optB86b-vdW": 8.3}}}, "the lowest form, in r²SCAN": {"form": "The guest lies off the sites, 2.17 Å from the nearest.", "guest's nearest atoms' distances, Å": {"Nb": [2.44, 2.44, 2.44, 2.44, 2.44, 2.44], "N": [2.62, 2.62, 3.06, 3.06, 3.06, 3.06, 3.06, 3.06]}, "guest's Bader charge, e": -0.95, "guest's Bader volume, Å³": 15.6, "guest's moment, μB": 0.0, "relaxation volume, Å³": 15.7, "atoms around the guest (x y z from it, Å)": "Nb 0.98 -1.70 1.45; Nb -1.96 0.00 1.45; Nb 0.98 1.70 1.45; Nb -0.98 -1.70 -1.45; Nb 1.96 0.00 -1.45; Nb -0.98 1.70 -1.45; N 0.00 0.00 2.62; N 0.00 0.00 -2.62; N 0.00 -3.06 0.00; N -2.65 -1.53 0.00; N 2.65 -1.53 0.00; N 2.65 1.53 0.00; N 0.00 3.06 0.00; N -2.65 1.53 0.00"}, "the highest saddle, in r²SCAN": {"on a hop in which": "the guest moves 1.52 Å", "guest's nearest atoms' distances, Å": {"Nb": [2.27, 2.27, 2.68, 2.68, 2.68, 2.68], "N": [2.74, 2.75]}, "guest's Bader charge, e": -0.96, "guest's Bader volume, Å³": 16.7, "guest's moment, μB": 0.0, "relaxation volume, Å³": 17.0, "atoms around the guest (x y z from it, Å)": "Nb -0.70 1.22 -1.78; Nb 0.70 -1.22 1.78; Nb -0.40 -2.32 -1.27; Nb 2.21 -0.81 -1.27; Nb -2.21 0.82 1.28; Nb 0.40 2.33 1.28; N 1.37 -2.38 -0.01; N -1.37 2.38 0.01; N -1.35 -0.73 -2.57; N 1.31 0.80 -2.57; N -1.31 -0.79 2.57; N 1.34 0.74 2.57; Nb 3.04 0.74 1.26; Nb -2.17 -2.26 1.26; Nb -3.05 -0.74 -1.26; Nb 2.16 2.27 -1.26"}, "path": {"about": "Energies here are r²SCAN's with the quicker settings, over form A, which is the lowest with the final ones. These hops can be repeated without end, and each round advances the guest by 2.65 Å along [1 1 0] on average.", "forms": {"A": {"energy, eV": 0.0, "form": "The guest lies off the sites, 2.17 Å from the nearest."}, "B": {"energy, eV": 0.26, "form": "The guest lies off the sites, 1.7 Å from the nearest."}}, "hops": [{"from": "B", "to": "B", "in which": "the guest moves 1.52 Å", "top, eV": 0.99}, {"from": "B", "to": "B", "in which": "the guest moves 1.34 Å", "top, eV": 0.6}]}, "notes_on_the_results": {"doubts": ["With the quicker settings r²SCAN also found a structure 0.58 eV under the lowest interstitial, in which the defect has come apart or disordered the host. It isn't counted."]}, "run_times": ["r²SCAN relaxation of the perfect supercell, in our DFT code (108 atoms): 61 s on 16 vCPUs (AMD EPYC).", "r²SCAN single points at the full cutoff, on the fine mesh with a search for lower electronic states, and on the coarse mesh, in our DFT code (108 atoms): 679 s on 16 vCPUs (AMD EPYC).", "single points in PBEsol, RPBE, optB86b-vdW, in our DFT code (108 atoms): 146 s on 8 vCPUs (AMD EPYC).", "relaxations of a reference crystal or molecule in each functional, in our DFT code, 8 runs (1 to 9 atoms): 7 to 87 s each on 8 vCPUs (AMD EPYC, Intel Xeon).", "a search for forms and paths with the learned potential PET-OMat-S 1.0, which only proposes structures (109 atoms): 1,291 s on 8 vCPUs (AMD EPYC).", "a stretch of the search for the lowest path, which is many r²SCAN relaxations and elastic bands, in our DFT code (109 atoms): 372 s on one H100.", "r²SCAN single points at the full cutoff, on the fine mesh with a search for lower electronic states, and on the coarse mesh, in our DFT code, 3 runs (109 atoms): 32 to 40 s each on one H100.", "single points in PBEsol, RPBE, optB86b-vdW, in our DFT code (109 atoms): 20 s on one H100."]}